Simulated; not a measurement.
{"material": "P-6m2 WC(10-10) on P-43m Cu₃TaTe₄(110)", "family": "metals on semiconductors and insulators", "design": {"substrate": "Cu3TaTe4", "film": "WC", "fit": 1}, "method": "One abrupt interface between two stoichiometric slabs in vacuum, at 0 K, with the film strained to the substrate. Indices are on the axes of each space group's standard setting. Each crystal was relaxed beforehand in r²SCAN+rVV10 in VASP. The learned potential PET-MAD ranked its faces and endings, and with D3 chose the arrangement, and but for magnetic metals and some other magnets set the film's thinning and inner displacements and each slab's far face, which DFT holds as they are. r²SCAN+rVV10 in our DFT code (PAW, 480 eV, dipole correction) relaxed up to 6 Å on each side of the interface, and the same atoms of each slab alone, for up to three pairs of endings. The values are those of the pair with the highest work of separation less the cost of its two cuts, which is the potential's less what the bare slabs gain in DFT. Band edges are those of the unstrained bulk crystals in HSE06, plus any spin–orbit shift from r²SCAN in VASP, lined up by the atoms' potentials in each slab's middle, and followed to the interface along any field there.", "check_against_measurements": {"summary": "The barriers were compared with published measurements on 249 pairs, whatever face was measured and with a pair's two barriers related by its measured gap, and were 0.45 eV off for electrons and 0.53 for holes (root mean square), with the largest misses on wide gaps. Their differences between two substrates under one metal beat predicting none, though for electrons only narrowly without the gaps of over 5 eV, but those between two metals on one substrate didn't: they were 0.44 eV off against 0.38, though 70% of those measured at 0.2 eV or more had the right sign. The works were compared with those of 62 pairs, mostly from liquid drops on ceramics or glass and then raised by 28% (the median by which the solid metals' calculated surface energies exceed their liquids' measured surface tensions), and were 0.76 J/m² too high on average, most of all on nitrides, SiC and diamond, and their differences were worse than predicting none (1.04 against 0.54 J/m²). The dipole is unchecked. Where two metals' barriers were calculated to differ by 0.65 eV or more, the measured difference was typically a third of that, so a ranking of metals is the calculation's, and may not hold in real contacts. The 25 electron barriers that were calculated at 0.6 eV or less, with 1.5 eV or more for holes, were 0.5 eV too low on average. About a fifth of the library was added after this comparison: most of its magnets, ordered alloys and semimetals, every crystal of over 24 atoms, and those with Pr, Nd or a noble gas. Eleven electron barriers with those metals, seven of them Cr's, were then 0.77 eV off, or 0.43 without Cr on BN, which was 2.2 eV too low. Three more were stopped unfinished.", "properties": {"electron barrier": {"bar": "missed, with an error in a change of substrate of 0.63 eV, against a bar of 0.40 and 1.31 for predicting no change", "least_change_taken_as_resolved": "0.65 eV"}, "hole barrier": {"bar": "missed, with an error in a change of substrate of 0.80 eV, against a bar of 0.40 and 1.71 for predicting no change", "least_change_taken_as_resolved": "0.8 eV"}}, "failed": {"a barrier's change between two metals on one substrate": "an error of 0.44 eV, against a bar of 0.40 and 0.38 for predicting no change", "work of separation": "an error in a change of 1.04 J/m², against a bar of 0.45 and 0.54 for predicting no change"}}, "known_limit": "Against measurements of liquid metals on crystals with a gap, this method's works of separation did worse than predicting no change. They are those of ideal, clean faces, and can be many times the measured ones, above all on diamond, SiC and nitrides.", "warnings": ["Nothing tests how far the two crystals would react in time, or whether this interface could be grown. Other faces, endings or oxygen contents can give very different values."], "caution": "Some of these results are doubtful; see the notes after them.", "substrate": {"formula": "Cu3TaTe4", "space_group": "P-43m", "lattice_lengths_A": [5.907, 5.907, 5.907], "face": "(110)", "cells_in_the_ending": 1, "outer_planes_before_relaxing": "CuTe, CuTaTe₂ at 2.2 Å (the cut goes through a plane of Cu₂Te₂, and leaves it partly filled, with CuTe)", "on_the_relaxed_bare_face": "each element's outermost atom lies at a depth of 0.0 Å for Te, 0.5 Å for Cu and 2.2 Å for Ta", "hse06_gap_eV": 1.63, "r2scan_rvv10_gap_without_spin_orbit_coupling_eV": 1.26, "spin_orbit_coupling_included": true, "bare_ionisation_energy_eV": 4.85, "bare_electron_affinity_eV": 3.22}, "film": {"formula": "WC", "space_group": "P-6m2", "lattice_lengths_A": [2.905, 2.905, 2.833], "face": "(10-10)", "cells_in_the_ending": 1, "outer_planes_before_relaxing": "C, W at 0.8 Å, C at 2.5 Å", "on_the_relaxed_bare_face": "each element's outermost atom lies at a depth of 0.0 Å for C and 0.6 Å for W", "note": "The lattice lengths are the unstrained crystal's, and the bare levels the strained film's.", "bare_work_function_eV": 5.5}, "fit": "6 cells of WC(10-10) on 1 of Cu₃TaTe₄(110), with [1-210] along [001], in 49.4 Å² and 108 atoms; the film is strained by +1.7% and −1.7% in the plane and +0.1% along its normal", "values": {"electron_barrier_eV": 1.11, "hole_barrier_eV": 0.52, "work_of_separation_J_per_m2": 1.01, "shortest_distance_across_A": 2.02, "interface_dipole_eV": 1.17}, "standard_errors": {}, "definitions": {"electron_barrier_eV": "The substrate's conduction edge less the Fermi level.", "hole_barrier_eV": "The Fermi level less the substrate's valence edge.", "work_of_separation_J_per_m2": "The energy to part the interface into two relaxed slabs, with the film still strained.", "shortest_distance_across_A": "The shortest distance between an atom of the substrate and one of the film.", "interface_dipole_eV": "How far joining raises the film's levels against the substrate's, from where a common vacuum level puts them."}, "search": ["the learned potential PET-MAD, with D3's dispersion, relaxed 32 placings, and has a work of separation of 0.87 J/m² for this one", "Cu₃TaTe₄ ends, before relaxing and in one cell of its face, in CuTe, CuTaTe₂ at 2.2 Å (the cut goes through a plane of Cu₂Te₂, and leaves it partly filled, with CuTe)", "WC ends, before relaxing and in one cell of its face, in C, W at 0.8 Å, C at 2.5 Å"], "other_endings": [], "bonding": "shortest distance across 2.02 Å (C–Cu, the film's atom first); contacts within 1.17 times their covalent radii and 0.7 Å of both atoms' shortest: C–Cu 4.1 per nm² at 2.02–2.06 Å, C–Te 2.0 per nm² at 2.16 Å, W–Cu 2.0 per nm² at 2.69 Å", "structure": {"cell_A": [[5.907, 0.0, 0.0], [0.0, 8.354, 0.0], [0.0, 0.0, 51.2]], "symbols": "Te Cu Cu Ta Te Te Te Cu Cu Te Cu Ta Te Te Te Cu Cu Te Cu Ta Te Te Te Cu Cu Te Cu Ta Te Te Te Cu Cu Te Cu Ta Te Te Te Cu Cu Te Cu Ta Te Te Cu Te W C W C W C W C W C W C W C W C W C W C W C W C W C W C W C W C W C W C W C W C W C W C W C W C W C W C W C W C W C W C", "substrate_atoms": 48, "positions_from_the_learned_potential_A": [[4.51, 0.06, 6.74], [3.14, 2.04, 7.28], [0.01, 8.35, 8.94], [2.96, 8.34, 8.94], [1.38, 2.21, 9.02], [1.46, 6.2, 8.88], [4.48, 4.18, 10.96], [2.92, 6.25, 11.02], [2.98, 2.08, 11.05], [4.49, 8.33, 11.11], [0.0, 4.18, 13.12], [2.95, 4.18, 13.12], [1.42, 6.34, 13.12], [1.42, 2.01, 13.12], [4.48, 0.0, 15.14], [2.95, 2.09, 15.21], [2.95, 6.27, 15.21], [4.48, 4.18, 15.29], [0.0, 0.0, 17.3], [2.95, 0.0, 17.3], [1.42, 2.16, 17.3], [1.42, 6.19, 17.3], [4.48, 4.18, 19.31], [2.95, 6.27, 19.39], [2.95, 2.09, 19.39], [4.48, 0.0, 19.46], [0.0, 4.18, 21.48], [2.95, 4.18, 21.48], [1.42, 6.34, 21.48], [1.42, 2.01, 21.48], [4.48, 0.0, 23.49], [2.95, 2.09, 23.57], [2.95, 6.27, 23.57], [4.48, 4.18, 23.64], [0.0, 0.0, 25.65], [2.95, 0.0, 25.65], [1.42, 2.16, 25.65], [1.42, 6.19, 25.65], [4.46, 4.24, 27.6], [2.93, 6.3, 27.78], [3.0, 2.12, 27.68], [4.49, 0.01, 27.82], [0.09, 4.11, 29.65], [2.96, 4.14, 29.81], [1.42, 6.33, 29.91], [1.53, 1.96, 29.76], [2.19, 5.47, 32.13], [4.67, 3.26, 31.68], [0.64, 5.5, 44.46], [2.12, 6.9, 43.73], [2.12, 5.51, 42.02], [0.65, 6.9, 41.17], [0.65, 5.51, 39.49], [2.13, 6.9, 38.66], [2.12, 5.5, 36.97], [0.65, 6.9, 36.15], [0.65, 5.52, 34.43], [2.13, 6.87, 33.76], [3.59, 5.5, 44.46], [5.07, 6.9, 43.73], [5.08, 5.51, 42.02], [3.6, 6.9, 41.17], [3.6, 5.51, 39.49], [5.08, 6.9, 38.66], [5.08, 5.5, 36.97], [3.6, 6.89, 36.15], [3.6, 5.53, 34.43], [5.08, 6.89, 33.84], [0.64, 8.29, 44.46], [2.12, 1.33, 43.73], [2.12, 8.29, 42.02], [0.65, 1.33, 41.17], [0.65, 8.29, 39.49], [2.13, 1.33, 38.66], [2.13, 8.29, 36.98], [0.65, 1.33, 36.16], [0.66, 8.29, 34.43], [2.13, 1.32, 33.83], [3.59, 8.29, 44.46], [5.07, 1.33, 43.73], [5.08, 8.29, 42.02], [3.6, 1.33, 41.17], [3.6, 8.29, 39.49], [5.08, 1.33, 38.66], [5.08, 8.29, 36.98], [3.61, 1.33, 36.15], [3.61, 8.29, 34.43], [5.1, 1.33, 33.89], [0.64, 2.72, 44.46], [2.12, 4.11, 43.73], [2.12, 2.72, 42.02], [0.65, 4.11, 41.17], [0.65, 2.72, 39.49], [2.13, 4.11, 38.66], [2.12, 2.72, 36.97], [0.65, 4.11, 36.13], [0.69, 2.7, 34.43], [2.13, 4.14, 33.68], [3.59, 2.72, 44.46], [5.07, 4.11, 43.73], [5.08, 2.72, 42.02], [3.6, 4.11, 41.17], [3.6, 2.72, 39.49], [5.08, 4.11, 38.66], [5.08, 2.72, 36.97], [3.6, 4.11, 36.12], [3.59, 2.7, 34.42], [5.08, 4.1, 33.67]], "relaxed_positions_A": [[4.51, 0.06, 6.74], [3.14, 2.04, 7.28], [0.01, 8.35, 8.94], [2.96, 8.34, 8.94], [1.38, 2.21, 9.02], [1.46, 6.2, 8.88], [4.48, 4.18, 10.96], [2.92, 6.25, 11.02], [2.98, 2.08, 11.05], [4.49, 8.33, 11.11], [0.0, 4.18, 13.12], [2.95, 4.18, 13.12], [1.42, 6.34, 13.12], [1.42, 2.01, 13.12], [4.48, 0.0, 15.14], [2.95, 2.09, 15.21], [2.95, 6.27, 15.21], [4.48, 4.18, 15.29], [0.0, 0.0, 17.3], [2.95, 0.0, 17.3], [1.42, 2.16, 17.3], [1.42, 6.19, 17.3], [4.48, 4.18, 19.31], [2.95, 6.27, 19.39], [2.95, 2.09, 19.39], [4.48, 0.0, 19.46], [0.0, 4.18, 21.48], [2.95, 4.18, 21.48], [1.42, 6.34, 21.48], [1.42, 2.01, 21.48], [4.48, 0.0, 23.49], [2.95, 2.09, 23.57], [2.95, 6.27, 23.57], [4.48, 4.18, 23.64], [0.0, 0.0, 25.65], [2.95, 0.0, 25.65], [1.42, 2.16, 25.65], [1.42, 6.19, 25.65], [4.47, 4.22, 27.59], [2.96, 6.3, 27.76], [2.99, 2.1, 27.69], [4.5, 0.01, 27.82], [0.11, 4.17, 29.62], [2.96, 4.13, 29.8], [1.47, 6.35, 29.93], [1.5, 1.97, 29.76], [2.18, 5.49, 32.18], [4.7, 3.4, 31.68], [0.62, 5.5, 44.45], [2.1, 6.89, 43.72], [2.11, 5.5, 42.01], [0.63, 6.89, 41.16], [0.63, 5.5, 39.48], [2.11, 6.89, 38.65], [2.11, 5.49, 36.97], [0.64, 6.89, 36.14], [0.64, 5.51, 34.44], [2.11, 6.85, 33.74], [3.58, 5.5, 44.45], [5.05, 6.89, 43.72], [5.06, 5.5, 42.01], [3.58, 6.89, 41.16], [3.59, 5.5, 39.48], [5.07, 6.89, 38.65], [5.07, 5.49, 36.97], [3.59, 6.89, 36.15], [3.59, 5.52, 34.46], [5.06, 6.87, 33.83], [0.62, 8.28, 44.45], [2.1, 1.32, 43.72], [2.11, 8.28, 42.01], [0.63, 1.32, 41.16], [0.63, 8.28, 39.48], [2.11, 1.32, 38.65], [2.11, 8.28, 36.97], [0.64, 1.32, 36.15], [0.64, 8.28, 34.44], [2.11, 1.32, 33.82], [3.58, 8.28, 44.45], [5.05, 1.32, 43.72], [5.06, 8.28, 42.01], [3.58, 1.32, 41.16], [3.59, 8.28, 39.48], [5.07, 1.32, 38.65], [5.06, 8.28, 36.97], [3.59, 1.32, 36.14], [3.59, 8.28, 34.44], [5.08, 1.32, 33.88], [0.62, 2.71, 44.45], [2.1, 4.1, 43.72], [2.11, 2.71, 42.01], [0.63, 4.1, 41.16], [0.63, 2.71, 39.48], [2.11, 4.1, 38.65], [2.11, 2.71, 36.97], [0.63, 4.1, 36.13], [0.66, 2.7, 34.44], [2.11, 4.14, 33.67], [3.58, 2.71, 44.45], [5.05, 4.1, 43.72], [5.06, 2.71, 42.01], [3.58, 4.1, 41.16], [3.59, 2.71, 39.48], [5.07, 4.1, 38.65], [5.06, 2.71, 36.97], [3.59, 4.1, 36.13], [3.58, 2.69, 34.44], [5.05, 4.09, 33.69]], "largest_force_eV_per_A": 0.041}, "notes_on_the_results": {"warnings": ["Cu₃TaTe₄'s bare levels, and so the dipole, are those of its partly filled plane, and may be far from a real surface's. So may the line-up, where the crystals hardly bond."]}, "run_times": ["structure search with the learned potential PET-MAD and D3 (108 atoms): 200 s on 16 vCPUs (AMD EPYC).", "r²SCAN+rVV10 potentials and edges of a bulk crystal in our DFT code (8 atoms): 8 s on 16 vCPUs (AMD EPYC).", "HSE06 band edges of a bulk crystal in our DFT code (8 atoms): 18 s on 16 vCPUs (AMD EPYC).", "r²SCAN+rVV10 relaxation of a slab in our DFT code, 3 runs (48 to 108 atoms): 58 to 362 s each on 16 vCPUs (Intel Xeon).", "r²SCAN+rVV10 single point of a slab in our DFT code, 3 runs (48 to 108 atoms): 56 to 423 s each on 16 vCPUs (Intel Xeon)."]}